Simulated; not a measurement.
{"formula": "SrSO3", "space_group": "Pnma", "property": "orbital make-up of the electronic states", "method": {"name": "r²SCAN, with Löwdin's projections of the states", "program": "our DFT code", "known_error": "In our tests on 61 crystals, our DFT code and VASP agreed within 0.05 eV on a centre and 1 point on a share nine times in ten, but another choice of orbitals often changes a share by 10 to 60% of itself, and typically moves a centre by 0.1 eV, or by 0.3 for an early metal's d and 0.7 for a metal's p."}, "notes": ["Our DFT code projects the states on free atoms' orbitals, made orthogonal by Löwdin's method, and our own script averages over energy, so counts and shares are approximate.", "A shell's centre is the mean energy of the middle 80% of its filled states, over all its element's atoms, and its marks are the means around their 10% and 90% points. Its count includes its share of the bonds, so a formally empty shell has one too.", "What a shell has below the lowest energy that is counted, as in the 2s bands of N, O and F, is left out, so its count can be short.", "Energies are from the valence-band top, and states are counted down to −12 eV. A shell may have gaps between its marks, so its centre is a mean and needn't be a level. Weight in a distant band can pull a mark far out, and the centre too.", "The shares of the highest filled and the lowest empty state are means over any states that are degenerate with them. Those within 0.3 eV can differ, since a flatter band nearby can outweigh that state.", "The rest of the states lies in shells that aren't named, such as most elements' outer s, or in no orbital, as between the atoms. Most metals' empty p shells aren't projected on, so their neighbours' counts and shares take in part of that weight.", "The empty d shell of Sr is projected on for the shares, and not for the counts.", "The d shell of Sr is wide enough to take in part of the neighbours' states, so its weight in the filled states can be too high.", "The remaining notes are on the crystal's structure and ground state.", "The gap in r²SCAN is typically 20 to 30% too narrow, by our tests."], "caution": "The crystal's structure or ground state is in some doubt; see the notes after the results.", "structure": {"cell": {"a": 12.094, "b": 5.272, "c": 4.437}, "sites": [["Sr", "4c", 0.1388, 0.25, 0.0525], ["S", "4c", 0.4143, 0.25, 0.0083], ["O", "4c", 0.4377, 0.25, 0.6676], ["O", "8d", 0.1621, 0.5212, 0.5554]], "relaxed_in": "r²SCAN", "starting_structure": "a guess, made by putting other elements into another crystal's structure, and relaxing or resizing it with learned potentials"}, "values": {"filled_shells": {"S 3p": {"electrons_per_atom": 2.1, "centre_eV": -5.26, "lower_mark_eV": -7.1, "upper_mark_eV": -0.3}, "O 2p": {"electrons_per_atom": 5.0, "centre_eV": -3.32, "lower_mark_eV": -6.9, "upper_mark_eV": -1.0}}, "shares_within_0.3_eV_of_the_valence_band_top_percent": {"O 2p": 58, "S 3p": 21, "Sr 4d": 5, "the rest": 16}, "shares_within_0.3_eV_of_the_conduction_band_bottom_percent": {"S 3p": 39, "O 2p": 20, "Sr 4d": 19, "the rest": 23}, "shares_of_the_highest_filled_state_percent": {"O 2p": 58, "S 3p": 22, "Sr 4d": 4, "the rest": 17}, "shares_of_the_lowest_empty_state_percent": {"S 3p": 38, "Sr 4d": 23, "O 2p": 17, "the rest": 22}}, "ground_state": {"method": "r²SCAN", "program": "our DFT code", "energy_above_hull_meV_per_atom": 71, "magnetic_order": "none"}, "notes_on_the_results": {"notes": ["The remaining notes are on the crystal's structure and ground state.", "Only estimates put some other structures of this formula higher, so one may still be lower. They rest partly on a stored DFT result in ABINIT's r²SCAN, shifted by a fit to the scale of our DFT code's r²SCAN, and partly on a structure that a learned potential relaxed, and DFT didn't."]}, "run_times": {"this_property": ["Our DFT code, r²SCAN single point with density of states, 2 runs (20 atoms, 90 k-points, 715-point k-mesh for the density of states): 19 to 20 s each on 16 vCPUs (AMD EPYC).", "Of these, the runs added for the analysis of the shells (methods run: r²SCAN) used 5.1 vCPU-minutes.", "Of these, the runs added for the analysis of the band edges (methods run: r²SCAN) used 5.3 vCPU-minutes.", "A calculation may also rest on runs that weren't added for it."]}}